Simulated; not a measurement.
{"property": "how strain changes a point defect's energies", "host": "silicon", "formula": "Si", "defect": "Bi on a site of Si paired with Zn on a site of Si", "symbol": "Bi_Si–Zn_Si", "method": "Plane-wave PAW DFT, in a supercell of 256 sites with one k-point away from Γ, Gaussian smearing of 0.01 eV and no symmetry, at 0 K and without vibrations, dispersion or spin–orbit coupling. Each charge starts from its own lowest site, structure and spin, which a search of many sites, rebonded shapes and random moves had found in r²SCAN and HSE06, without strain and with an older build. HSE06 relaxed the atoms to 0.005 eV/Å without strain, and to 0.01 at each strain of the series. DD-r²SCAN and r²SCAN each moved the atoms again, without strain. Each method has its own lattice and elastic constants, and its cutoff's middle is 390 eV in HSE06, 450 eV in DD-r²SCAN and 450 eV in r²SCAN. DD-r²SCAN is a dielectric-dependent global hybrid on r²SCAN, whose 8.5% of exact exchange is the inverse of r²SCAN's optical permittivity. G₀W₀ gives only the slope of the host's gap, on r²SCAN's orbitals and lattice and among 6×6×6 k-points, and warned that its gap or screening isn't converged. Each relaxed cell was searched for lower electronic states, with an open shell's net spin held. A strained one starts from the unstrained structure and magnetic order, so another form may come lower under strain. Dipoles come from the stress less the perfect supercell's, averaged over the defect's own symmetry. Charged formation energies have Kumagai and Oba's correction, with r²SCAN's static permittivity and its slope in the strain. Their dipoles take the band edge's own slope, in place of the program's estimated offset.", "known_error": "Against measurements, and as a share of their mean size, HSE06 missed the volumes of 12 dopants in Si, Ge, GaAs and diamond by 20% on average, the pressure shifts of 16 levels in Si, Ge, GaAs and InP by 19%, and the traceless dipoles of 6 defects in Si and diamond by 26%, with every clear sign right. Most of those levels' shifts are largely the band's own. No other host was checked, and so no oxide or nitride.", "definitions": "Strain and stress are positive in tension. The conventional cell's a lies along x and its b in the plane of x and y, and tensors are listed as xx, yy, zz, yz, xz and xy. The elastic dipole is minus the formation energy's slope in the strain, with the atoms' chemical potentials fixed. The relaxation volume is that energy's slope in the pressure, where 1 Å³ is 6.24 meV/GPa. It's the crystal's change of volume at a fixed number of sites. An atom's listed neighbours are only its nearest, and may leave out bonds that are over about a tenth longer. A charged defect's values depend on where its electrons go, and have the Fermi level tied to the valence band's top unless they name the conduction band. Where a strain splits either edge, dipoles and slopes take its mean, while the series takes the highest valence state and the lowest conduction one. Under biaxial strain the crystal is a film on the named plane with a free face, and under uniaxial stress a bar along the named direction with free sides, both by linear elasticity. Planes or directions that are alike in HSE06 are listed apart where another method tells them apart. They may be alike only by chance. Otherwise that method's state has less symmetry, or a slight distortion was averaged away in HSE06, and then which of them is singled out is arbitrary. Slopes are for the printed orientation under each equivalent plane or direction. The series takes at each sign the one that lowers the energy most, as if the defect could turn. Each charge is oriented and turned by itself, so the difference of two charges' printed slopes needn't be a level's.", "notes": [], "host_crystal": {"space_group": "Fd-3m", "a_b_c_Å": {"HSE06": [5.439, 5.439, 5.439], "DD-r²SCAN": [5.438, 5.438, 5.438], "r²SCAN": [5.444, 5.444, 5.444]}, "volume_per_atom_Å3": {"HSE06": 20.11, "DD-r²SCAN": 20.1, "r²SCAN": 20.17}, "bulk_modulus_GPa": {"HSE06": 98, "DD-r²SCAN": 99, "r²SCAN": 97}, "elastic_constants_in_HSE06_GPa": {"C11": 169, "C12": 63, "C44": 81}, "band_gap_eV": {"HSE06": 1.14, "DD-r²SCAN": 1.13, "r²SCAN": 0.77}, "gap_under_pressure_meV_per_GPa": {"HSE06": -17.8, "DD-r²SCAN": -17.0, "r²SCAN": -17.7, "G₀W₀": -15.4}, "dipole_to_add_per_unit_charge_for_the_conduction_band_in_HSE06_eV": [-1.7, -1.7, -1.7, 0.0, 0.0, 0.0]}, "states": [{"charge": 0, "net_spin_μB": 1, "structure_in_HSE06": {"point_group_within_0.04_Å": "m", "in_words": "One Bi has 3 Si at 2.61 to 2.63 Å and 1 Zn at 2.66 Å, and lies 0.17 Å from a site of Si, which in the perfect crystal has 4 neighbours at a mean 2.35 Å. One Zn has 3 Si at 2.33 to 2.45 Å and 1 Bi at 2.66 Å, and lies 0.47 Å from a site of Si, which in the perfect crystal has 4 neighbours at a mean 2.35 Å. The largest moments, in μB, are 0.24 on Si and 0.13 on Zn.", "nearest_atoms_Å": ["Bi -0.75 -0.81 0.75", "Zn 0.75 0.81 -0.75", "Si -0.90 1.89 -1.99", "Si 1.99 1.89 0.90", "Si 1.96 -0.95 -1.95", "Si -2.35 -2.37 -0.60", "Si 0.60 -2.37 2.35", "Si -2.33 0.57 2.33"]}, "Bader_charges_and_volumes_in_HSE06": "Bi -0.13 e and 31.4 Å³; Zn +0.14 e and 17.2 Å³", "elastic_dipole_eV": {"HSE06": [10.8, 9.9, 10.8, -2.0, 2.8, 2.0], "DD-r²SCAN": [10.6, 9.3, 10.6, -2.1, 2.5, 2.1], "r²SCAN": [10.5, 8.7, 10.5, -2.1, 2.3, 2.1]}, "relaxation_volume_Å3": {"HSE06": 17.1, "DD-r²SCAN": 16.5, "r²SCAN": 16.4}, "slopes_of_the_formation_energy": {"meV_per_%_of_biaxial_strain": {"(0 0 1), (1 0 0)": {"HSE06": -126, "DD-r²SCAN": -121, "r²SCAN": -116}, "(0 1 0)": {"HSE06": -142, "DD-r²SCAN": -144, "r²SCAN": -146}}, "meV_per_%_of_strain_under_uniaxial_stress": {"[1 1 0], [0 1 -1]": {"HSE06": -80, "DD-r²SCAN": -79, "r²SCAN": -76}, "[1 -1 0], [0 1 1]": {"HSE06": -38, "DD-r²SCAN": -34, "r²SCAN": -32}, "[1 0 -1]": {"HSE06": -37, "DD-r²SCAN": -41, "r²SCAN": -44}, "[1 0 1]": {"HSE06": -96, "DD-r²SCAN": -94, "r²SCAN": -92}}}}, {"charge": -1, "net_spin_μB": 0, "structure_in_HSE06": {"point_group_within_0.04_Å": "3m", "in_words": "One Bi has 3 Si at 2.61 Å and 1 Zn at 2.66 Å, and lies 0.18 Å from a site of Si, which in the perfect crystal has 4 neighbours at a mean 2.35 Å. One Zn has 3 Si at 2.33 Å and 1 Bi at 2.66 Å, and lies 0.49 Å from a site of Si, which in the perfect crystal has 4 neighbours at a mean 2.35 Å.", "nearest_atoms_Å": ["Bi -0.77 -0.77 0.77", "Zn 0.77 0.77 -0.77", "Si 1.90 -0.92 -1.90", "Si -0.92 1.90 -1.90", "Si 1.90 1.90 0.92", "Si -2.35 0.58 2.35", "Si -2.35 -2.35 -0.58", "Si 0.58 -2.35 2.35"]}, "Bader_charges_and_volumes_in_HSE06": "Bi -0.08 e and 30.8 Å³; Zn +0.14 e and 16.7 Å³", "elastic_dipole_eV": {"HSE06": [10.1, 10.1, 10.1, 0.5, 0.5, -0.5], "DD-r²SCAN": [9.9, 9.9, 9.9, 0.4, 0.4, -0.4], "r²SCAN": [9.7, 9.7, 9.7, 0.4, 0.4, -0.4]}, "relaxation_volume_Å3": {"HSE06": 16.5, "DD-r²SCAN": 16.0, "r²SCAN": 16.0}, "relaxation_volume_with_the_Fermi_level_at_the_conduction_band_Å3": {"HSE06": 19.4, "DD-r²SCAN": 18.7, "r²SCAN": 18.8}, "slopes_of_the_formation_energy": {"meV_per_%_of_biaxial_strain": {"(0 0 1), (0 1 0), (1 0 0)": {"HSE06": -127, "DD-r²SCAN": -125, "r²SCAN": -122}}, "meV_per_%_of_strain_under_uniaxial_stress": {"[1 1 0], [1 0 -1], [0 1 -1]": {"HSE06": -54, "DD-r²SCAN": -54, "r²SCAN": -53}, "[1 -1 0], [0 1 1], [1 0 1]": {"HSE06": -65, "DD-r²SCAN": -63, "r²SCAN": -62}}}}], "levels": [{"transition": "(0/-1)", "above_the_valence_band_eV": {"HSE06": 0.3, "DD-r²SCAN": 0.29, "r²SCAN": 0.15}, "growth_of_its_distance_from_the_valence_band_meV_per_GPa": {"HSE06": -4, "DD-r²SCAN": -3, "r²SCAN": -3}, "growth_of_its_distance_from_the_conduction_band_meV_per_GPa": {"HSE06": -14, "DD-r²SCAN": -14, "r²SCAN": -15}}], "agreement_of_the_methods": "Each of the defect's volumes and slopes has 3 methods. Of the 13 that aren't close to zero, they agree on every sign, and their range is a median 4% of the largest size.", "series_in_HSE06": {"hydrostatic_pressure": {"volume_change_%": [-1.5, 0.0, 1.5], "pressure_GPa": [1.52, 0.0, -1.42], "band_gap_eV": [1.109, 1.136, 1.162], "charge_0": {"change_in_formation_energy_meV": [158, 0, -156], "mean_distance_from_Bi_to_its_3_nearest_Si_Å": [2.605, 2.615, 2.626], "mean_distance_from_Zn_to_its_3_nearest_Si_Å": [2.355, 2.369, 2.383]}, "charge_-1": {"change_in_formation_energy_meV": [152, 0, -151], "mean_distance_from_Bi_to_its_3_nearest_Si_Å": [2.604, 2.614, 2.625], "mean_distance_from_Zn_to_its_3_nearest_Si_Å": [2.314, 2.326, 2.338]}, "(0/-1)_above_the_valence_band_eV": [0.297, 0.302, 0.307]}, "biaxial_strain_on_(0 0 1)_unless_another_is_named": {"strain_%": [-2.0, -1.0, 0.0, 1.0, 2.0], "stress_GPa": [-3.92, -1.9, 0.0, 1.8, 3.49], "volume_change_per_unit_strain": 1.26, "band_gap_eV": [0.89, 1.015, 1.136, 0.965, 0.799], "rise_of_the_valence_top_beyond_its_mean_slope_meV": [97, 46, 0, 86, 169], "what_spin–orbit_coupling_would_add_to_that_rise_meV": [0, 0, 0, -14, -16], "charge_0": {"plane": ["(0 0 1)", "(0 0 1)", null, "(0 1 0)", "(0 1 0)"], "change_in_formation_energy_meV": [184, 103, 0, -155, -329], "mean_distance_from_Bi_to_its_3_nearest_Si_Å": [2.596, 2.605, 2.615, 2.623, 2.632], "mean_distance_from_Zn_to_its_3_nearest_Si_Å": [2.342, 2.353, 2.369, 2.377, 2.384]}, "charge_-1": {"change_in_formation_energy_meV": [148, 79, 0, -215, -433], "mean_distance_from_Bi_to_its_3_nearest_Si_Å": [2.598, 2.605, 2.614, 2.623, 2.633], "mean_distance_from_Zn_to_its_3_nearest_Si_Å": [2.308, 2.317, 2.326, 2.336, 2.346]}, "(0/-1)_above_the_valence_band_eV": [0.267, 0.278, 0.302, 0.242, 0.198]}, "uniaxial_stress_along_[1 1 0]_unless_another_is_named": {"strain_%": [-1.0, 0.0, 1.0], "stress_GPa": [-1.76, 0.0, 1.7], "volume_change_per_unit_strain": 0.59, "band_gap_eV": [1.027, 1.136, 1.048], "rise_of_the_valence_top_beyond_its_mean_slope_meV": [74, 0, 40], "what_spin–orbit_coupling_would_add_to_that_rise_meV": [-13, 0, -5], "charge_0": {"direction": ["[1 0 -1]", null, "[1 0 1]"], "change_in_formation_energy_meV": [23, 0, -96], "mean_distance_from_Bi_to_its_3_nearest_Si_Å": [2.616, 2.615, 2.621], "mean_distance_from_Zn_to_its_3_nearest_Si_Å": [2.365, 2.369, 2.376]}, "charge_-1": {"direction": ["[1 1 0]", null, "[1 -1 0]"], "change_in_formation_energy_meV": [-21, 0, -105], "mean_distance_from_Bi_to_its_3_nearest_Si_Å": [2.611, 2.614, 2.62], "mean_distance_from_Zn_to_its_3_nearest_Si_Å": [2.324, 2.326, 2.333]}, "(0/-1)_above_the_valence_band_eV": [0.257, 0.302, 0.293]}}, "run_times": ["HSE06 relaxation and search for lower states of the perfect supercell, in the DFT code (256 atoms): 30 s on one H200.", "HSE06 relaxation and search for lower states, in the DFT code, 2 runs (256 atoms): 51 to 55 s each on one H100.", "HSE06 relaxations and searches for lower states under strain of the perfect supercell, in the DFT code, 3 runs (256 atoms): 59 to 105 s each on one H100.", "HSE06 relaxations and searches for lower states under strain of the perfect supercell, in the DFT code, 4 runs (256 atoms): 56 to 65 s each on one H200.", "HSE06 relaxations and searches for lower states under strain, in the DFT code, 2 runs (256 atoms): 256 to 303 s each on one H100.", "DD-r²SCAN relaxation and search for lower states of the perfect supercell, in the DFT code (256 atoms): 47 s on one H200.", "DD-r²SCAN relaxation and search for lower states, in the DFT code, 2 runs (256 atoms): 52 to 86 s each on one H100.", "r²SCAN relaxation and search for lower states of the perfect supercell, in the DFT code (256 atoms): 158 s on 16 vCPUs (AMD EPYC).", "r²SCAN relaxation and search for lower states, in the DFT code, 2 runs (256 atoms): 353 to 393 s each on 16 vCPUs (AMD EPYC 9755, Intel Xeon 6975P-C)."]}